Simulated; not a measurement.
{"series": "Paramagnetic pairs with N on a site of C in 3C-SiC, at the charge 0", "what_changes": "its partner (a small v is a vacancy)", "about": "These values are gathered from the members' own records, and the series may have further members that aren't given here. A pair of members is compared in the methods that have both. The methods disagree on it if two put it in opposite orders, each by more than any stated margin, and it's otherwise too close to tell if one is within that margin. Signs are counted likewise. A percentage is null where the mean size is within the margin. Agreement between methods doesn't show that they're right.", "quantities": [{"quantity": "the principal hyperfine coupling of ¹³C, for the shell and along the axis where it's largest in HSE06, in MHz", "methods_and_checks": ["These are calculated by DFT in VASP, in HSE06, a dielectric-dependent PBE0, r²SCAN and PBEsol, all at HSE06's static structure, with no spin–orbit coupling. Even in the hybrids, a small isotropic part can be off by tens of per cent or more for that reason, as each record's tests on radicals show. Each cell has one k-point. For the same spin density a coupling goes as 1/S. Against measured couplings, HSE06's median error in size was 7% for nuclei other than transition-metal guests' own, which passed our check, and 39% for those, which missed it: d³ and d⁵ ions were too small, and the d⁷ and d⁸ ions of Co, Ni and Cu too large."], "members": [{"member": "C_Si, S = 1/2", "note": "its own record has a further note", "HSE06": 172.0, "DD-PBE0": 145.0, "r²SCAN": 219.0}, {"member": "v_C, S = 1/2", "note": "its own record has a further note", "HSE06": 50.9, "DD-PBE0": 50.2, "r²SCAN": 54.9}, {"member": "v_Si, S = 3/2", "note": "another state is lower; its own record has a further note", "HSE06": 78.8, "DD-PBE0": 75.4, "r²SCAN": 96.6}]}, {"quantity": "the principal hyperfine coupling of ²⁹Si, for the shell and along the axis where it's largest in HSE06, in MHz", "methods_and_checks": ["These are calculated by DFT in VASP, in HSE06, a dielectric-dependent PBE0, r²SCAN and PBEsol, all at HSE06's static structure, with no spin–orbit coupling. Even in the hybrids, a small isotropic part can be off by tens of per cent or more for that reason, as each record's tests on radicals show. Each cell has one k-point. For the same spin density a coupling goes as 1/S. Against measured couplings, HSE06's median error in size was 7% for nuclei other than transition-metal guests' own, which passed our check, and 39% for those, which missed it: d³ and d⁵ ions were too small, and the d⁷ and d⁸ ions of Co, Ni and Cu too large."], "members": [{"member": "C_Si, S = 1/2", "note": "its own record has a further note", "HSE06": -52.5, "DD-PBE0": -45.7, "r²SCAN": -51.8}, {"member": "v_C, S = 1/2", "note": "its own record has a further note", "HSE06": -282.0, "DD-PBE0": -267.0, "r²SCAN": -290.0}, {"member": "v_Si, S = 3/2", "note": "another state is lower; its own record has a further note", "HSE06": 11.4, "DD-PBE0": 10.4, "r²SCAN": 11.4}]}]}